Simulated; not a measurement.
{"formula": "Fr2PS5", "space_group": "P-1", "property": "Bader charges", "method": {"name": "r²SCAN+rVV10, with Bader's analysis of the density", "program": "our DFT code", "known_error": "In our tests on over 100 crystals, our DFT code's and VASP's mean charges of an element differed by 0.01 e in the median, and by about 0.3 e at most, in perchlorates, where our DFT code's match a calculation with all the electrons."}, "notes": ["Sites are numbered by element in the order of the structure's list, and are given only where an element's atoms differ by 0.05 e or more.", "A Bader charge is not an oxidation state: in a salt it's usually smaller, and in an alloy it also counts how the atoms share the space.", "Our own script averages the atoms' charges, and gives any maximum of the density on a bond between two like atoms of a non-metal or metalloid to those atoms.", "The values leave out spin–orbit coupling.", "The remaining notes are on the crystal's structure and ground state.", "Nearly all the compounds of Fr from which the hull is built are copies of like elements' compounds, so a missing competing phase is likelier than usual.", "The gap in r²SCAN+rVV10 is typically 20 to 30% too narrow, by our tests."], "values": {"mean_charges_e": {"Fr": 0.84, "P": 1.65, "S": -0.67}, "charges_of_unlike_sites_e": {"S1": -0.96, "S2": -0.99, "S3": -0.97, "S4": -0.07, "S5": -0.33}, "mean_basin_volumes_Å3": {"Fr": 42.7, "P": 10.4, "S": 31.6}}, "structure": {"cell": {"a": 7.163, "b": 7.253, "c": 9.795, "alpha": 87.22, "beta": 87.63, "gamma": 87.12}, "sites": [["Fr", "2i", 0.1874, 0.3455, 0.3511], ["Fr", "2i", 0.2236, 0.7798, 0.97], ["P", "2i", 0.2577, 0.2829, 0.772], ["S", "2i", 0.0359, 0.163, 0.703], ["S", "2i", 0.2731, 0.2781, 0.9781], ["S", "2i", 0.3148, 0.5216, 0.672], ["S", "2i", 0.4167, 0.8956, 0.4597], ["S", "2i", 0.4923, 0.9052, 0.2592]], "relaxed_in": "r²SCAN+rVV10", "starting_structure": "a guess, made by putting other elements into another crystal's structure, with its cell estimated from like compounds, by learned potentials and a fit to DFT's volumes"}, "ground_state": {"method": "r²SCAN+rVV10", "program": "our DFT code", "energy_above_hull_meV_per_atom": 0, "magnetic_order": "none"}, "run_times": {"this_property": ["Our DFT code, r²SCAN+rVV10 single point with Bader charges (16 atoms, 80 k-points): 37 s on 16 vCPUs (Intel Xeon)."]}}